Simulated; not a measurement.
{"formula": "YGeF7", "space_group": "P2_1", "property": "phonon spectrum", "method": {"name": "harmonic phonons by finite displacements in r²SCAN", "program": "The DFT code for the forces and phonopy 4.13 for the interpolation, with our own scripts for the force constants and sums", "known_error": "In our tests of r²SCAN on insulators without moments, the highest optical frequency at Γ, without any longitudinal shift, was typically 1.3% from the measured one (91 crystals) and the entropy at 298 K 1.2% (62), with nine in ten within about 6 and 4%, but one soft polar mode was 30% too low."}, "notes": ["The force constants are from frozen waves at 8 distinct wavevectors, on a superlattice that is at least 10 Å across.", "The LO–TO splitting is from Born charges and ε∞ found by perturbation theory with r²SCAN.", "The optical frequencies at Γ are without the shift of the longitudinal modes.", "The sums over the modes are given whether or not the crystal survives to each temperature, and leave out anharmonicity and thermal expansion.", "An instability between the calculated wavevectors could be missed, as could a weak one to a uniform strain.", "The Debye temperature is that of a Debye spectrum with the same mean frequency, and can lie far from the usual one, which rests on the sound waves.", "The dispersion's lines are in the reciprocal axes of the conventional cell, and run from Γ up to the wave that doubles the primitive cell. A point with * is interpolated, which is least sure for the lowest branches, and can make a real mode imaginary. At ζ = 0 the longitudinal modes have their shift for that direction.", "Wavevectors q are in the reciprocal axes of the conventional cell.", "The remaining notes are on the crystal's structure and ground state.", "The gap of a halide in r²SCAN is typically 25 to 35% too narrow, by our tests."], "structure": {"cell": {"a": 5.806, "b": 5.371, "c": 7.852, "beta": 101.95}, "sites": [["Y", "2a", 0.1629, 0, 0.1879], ["Ge", "2a", 0.3075, 0.0146, 0.7216], ["F", "2a", 0.076, 0.6618, 0.0301], ["F", "2a", 0.0644, 0.8047, 0.7106], ["F", "2a", 0.1122, 0.2795, 0.7065], ["F", "2a", 0.262, 0.0053, 0.4893], ["F", "2a", 0.3616, 0.0275, 0.9551], ["F", "2a", 0.4806, 0.2643, 0.2628], ["F", "2a", 0.4574, 0.7319, 0.2781]], "relaxed_in": "r²SCAN", "starting_structure": "a guess, made by putting other elements into another crystal's structure, and relaxing or resizing it with learned potentials"}, "values": {"has_imaginary_modes": false, "highest_frequency_cm-1": 701, "optical_frequencies_at_gamma_cm-1": [42, 50, 89, 92, 97, 103, 136, 153, 160, 170, 174, 177, 183, 186, 190, 195, 206, 213, 215, 232, 237, 245, 246, 261, 278, 301, 314, 319, 322, 336, 337, 344, 347, 354, 363, 366, 385, 425, 451, 465, 480, 484, 576, 577, 583, 601, 604, 613, 617, 664, 682], "highest_longitudinal_frequency_at_gamma_cm-1": 696, "frequencies_at_zone_boundary_cm-1": {"q = (0, 0, 1/2)": [41, 43, 52, 59, 75, 78, 106, 113, 113, 126, 140, 150, 165, 167, 180, 182, 188, 189, 201, 206, 213, 228, 235, 243, 245, 261, 274, 280, 307, 315, 317, 320, 331, 344, 345, 356, 358, 363, 375, 376, 426, 458, 476, 480, 513, 525, 578, 578, 604, 605, 656, 666, 682, 683], "q = (1/2, 0, 0)": [50, 51, 81, 96, 103, 106, 108, 116, 121, 128, 131, 149, 150, 166, 172, 177, 190, 200, 205, 209, 217, 232, 237, 241, 254, 259, 265, 278, 307, 307, 310, 328, 331, 343, 345, 348, 357, 365, 372, 381, 421, 459, 477, 482, 498, 499, 583, 586, 602, 606, 664, 667, 682, 688], "q = (1/2, 0, 1/2)": [54, 62, 91, 96, 101, 103, 107, 120, 126, 130, 139, 139, 151, 169, 173, 192, 193, 197, 201, 208, 222, 227, 240, 245, 251, 258, 266, 288, 303, 308, 308, 327, 333, 340, 343, 349, 354, 361, 376, 376, 421, 463, 479, 479, 492, 494, 577, 578, 594, 597, 664, 676, 689, 701], "q = (1/2, 1/2, 0)": [59, 59, 85, 85, 93, 93, 118, 118, 124, 124, 155, 155, 162, 162, 177, 177, 184, 184, 204, 204, 218, 218, 230, 230, 255, 255, 267, 267, 292, 292, 327, 327, 341, 341, 352, 352, 364, 364, 392, 392, 437, 437, 473, 473, 578, 578, 581, 581, 605, 605, 614, 614, 668, 668], "q = (0, 1/2, 0)": [83, 83, 99, 99, 109, 109, 122, 122, 134, 134, 143, 143, 155, 155, 174, 174, 190, 190, 214, 214, 219, 219, 226, 226, 260, 260, 281, 281, 305, 305, 317, 317, 338, 338, 348, 348, 358, 358, 374, 374, 445, 445, 484, 484, 500, 500, 586, 586, 604, 604, 659, 659, 681, 681], "q = (0, 1/2, 1/2)": [85, 85, 106, 106, 109, 109, 119, 119, 135, 135, 145, 145, 158, 158, 176, 176, 187, 187, 212, 212, 225, 225, 232, 232, 253, 253, 283, 283, 307, 307, 323, 323, 333, 333, 344, 344, 354, 354, 376, 376, 448, 448, 481, 481, 497, 497, 577, 577, 595, 595, 662, 662, 694, 694], "q = (1/2, 1/2, 1/2)": [85, 85, 90, 90, 104, 104, 114, 114, 131, 131, 140, 140, 156, 156, 179, 179, 186, 186, 209, 209, 218, 218, 237, 237, 253, 253, 271, 271, 293, 293, 320, 320, 339, 339, 348, 348, 375, 375, 382, 382, 437, 437, 484, 484, 535, 535, 581, 581, 606, 606, 642, 642, 670, 670]}, "dispersion_cm-1": {"(ζ, 0, 0)": {"ζ = 0": [0, 0, 0, 42, 50, 89, 92, 98, 103, 136, 153, 160, 171, 174, 177, 186, 187, 191, 201, 205, 214, 227, 235, 237, 245, 261, 269, 294, 301, 316, 319, 323, 336, 339, 347, 351, 361, 363, 375, 385, 425, 460, 465, 480, 484, 577, 579, 589, 601, 613, 614, 661, 682, 695], "ζ = 1/4*": [31, 50, 56, 63, 78, 97, 102, 108, 114, 132, 138, 149, 165, 168, 176, 186, 190, 195, 203, 209, 216, 230, 235, 241, 247, 258, 268, 288, 303, 310, 315, 327, 334, 340, 348, 349, 357, 367, 370, 385, 423, 459, 473, 479, 485, 539, 583, 586, 601, 608, 647, 663, 680, 693], "ζ = 1/2": [50, 51, 81, 96, 103, 106, 108, 116, 121, 128, 131, 149, 150, 166, 172, 177, 190, 200, 205, 209, 217, 232, 237, 241, 254, 259, 265, 278, 307, 307, 310, 328, 331, 343, 345, 348, 357, 365, 372, 381, 421, 459, 477, 482, 498, 499, 583, 586, 602, 606, 664, 667, 682, 688]}, "(0, ζ, 0)": {"ζ = 0": [0, 0, 0, 42, 50, 89, 92, 97, 103, 137, 154, 160, 170, 174, 183, 186, 188, 195, 205, 213, 213, 215, 232, 238, 246, 258, 274, 278, 303, 314, 320, 322, 337, 344, 345, 354, 357, 365, 366, 388, 440, 451, 465, 480, 484, 576, 583, 594, 604, 612, 617, 664, 671, 692], "ζ = 1/4*": [48, 59, 65, 77, 79, 101, 104, 115, 116, 137, 150, 159, 160, 169, 177, 181, 188, 197, 207, 212, 214, 217, 230, 232, 255, 260, 279, 281, 304, 305, 318, 320, 337, 344, 346, 352, 353, 363, 368, 384, 441, 450, 469, 485, 490, 533, 590, 591, 601, 609, 642, 667, 667, 691], "ζ = 1/2": [83, 83, 99, 99, 109, 109, 122, 122, 134, 134, 143, 143, 155, 155, 174, 174, 190, 190, 214, 214, 219, 219, 226, 226, 260, 260, 281, 281, 305, 305, 317, 317, 338, 338, 348, 348, 358, 358, 374, 374, 445, 445, 484, 484, 500, 500, 586, 586, 604, 604, 659, 659, 681, 681]}, "(0, 0, ζ)": {"ζ = 0": [0, 0, 0, 42, 50, 89, 92, 97, 103, 136, 153, 160, 170, 175, 177, 186, 189, 191, 205, 207, 214, 232, 237, 241, 245, 252, 261, 285, 301, 315, 319, 323, 336, 341, 347, 354, 360, 363, 373, 385, 425, 465, 468, 481, 484, 576, 577, 592, 601, 608, 613, 663, 682, 694], "ζ = 1/4*": [30, 32, 45, 47, 66, 86, 89, 99, 111, 134, 151, 154, 161, 175, 179, 186, 189, 192, 201, 207, 212, 229, 237, 241, 245, 256, 268, 283, 304, 314, 318, 321, 335, 341, 347, 355, 360, 362, 373, 382, 426, 460, 474, 480, 493, 557, 578, 579, 604, 605, 639, 665, 681, 691], "ζ = 1/2": [41, 43, 52, 59, 75, 78, 106, 113, 113, 126, 140, 150, 165, 167, 180, 182, 188, 189, 201, 206, 213, 228, 235, 243, 245, 261, 274, 280, 307, 315, 317, 320, 331, 344, 345, 356, 358, 363, 375, 376, 426, 458, 476, 480, 513, 525, 578, 578, 604, 605, 656, 666, 682, 683]}}, "density_of_states": {"bin_width_cm-1": 40, "percent_of_modes": [0, 4, 10, 9, 10, 11, 7, 7, 11, 6, 2, 4, 4, 1, 5, 3, 5, 2]}, "mean_frequency_cm-1": 310, "mean_frequency_by_element_cm-1": {"Y": 199, "Ge": 323, "F": 323}, "debye_temperature_of_the_mean_frequency_K": 594, "widest_gap_cm-1": 29, "branch_groups": [{"branches": 40, "range_cm-1": [0, 392], "kinetic_energy_percent": {"F": 74, "Y": 15, "Ge": 11}}, {"branches": 14, "range_cm-1": [421, 701], "kinetic_energy_percent": {"F": 89, "Ge": 10}}], "zero_point_energy_meV_per_atom": 57.6, "vibrational_free_energy_meV_per_atom": {"50 K": 57, "100 K": 55, "200 K": 45, "298 K": 25, "600 K": -71, "1000 K": -255}, "vibrational_entropy_J_per_K_mol_atoms": {"50 K": 1.6, "100 K": 5.9, "200 K": 14.9, "298 K": 22.3, "600 K": 37.8, "1000 K": 50.1}, "isochoric_heat_capacity_J_per_K_mol_atoms": {"50 K": 3.5, "100 K": 9.3, "200 K": 16.7, "298 K": 20.2, "600 K": 23.5, "1000 K": 24.4}, "isochoric_specific_heat_at_298_K_J_per_g_K": 0.618, "mean_on_site_force_constant_N_per_m": {"Y": 256, "Ge": 600, "F": 153}, "rms_displacement_along_one_axis_at_298_K_Å": {"Y": 0.072, "Ge": 0.07, "F": 0.119}, "rms_displacement_along_one_axis_at_0_K_Å": {"Y": 0.035, "Ge": 0.034, "F": 0.064}, "rms_displacement_by_axis_at_298_K_Å": {"Y": {"a": 0.073, "b": 0.073, "c": 0.07}, "Ge": {"a": 0.07, "b": 0.072, "c": 0.067}, "F": {"a": 0.124, "b": 0.127, "c": 0.104}}}, "ground_state": {"method": "r²SCAN", "program": "dft", "energy_above_hull_meV_per_atom": 11, "magnetic_order": "none"}, "notes_on_the_results": {"notes": ["The zone's boundary is listed only where a wave doubles the cell. The softest mode there has 90% of its kinetic energy on F. F moves furthest.", "The remaining notes are on the crystal's structure and ground state.", "The crystal lies 11 meV per atom above another structure of this formula, one built by analogy with a form of YPtF₇, in space group P2_1/c."]}, "run_times": {"this_property": ["r²SCAN single point, 55 runs (18 atoms, 64 k-points): 28 to 36 s each on 4 vCPUs (Intel Xeon), summing to 30 min.", "r²SCAN single point, 189 runs (36 atoms, 32 k-points): 10 to 53 s each on 16 vCPUs, summing to 60 min.", "r²SCAN DFPT permittivity and Born charges with their ground state (18 atoms, 36 k-points, further k-points of its own for the field's response): 16 s on 16 vCPUs (Intel Xeon).", "phonopy, phonon spectrum and thermal properties from given force constants (18 atoms): 7 s on 4 vCPUs (Intel Xeon).", "phonopy, phonon density of states from given force constants (18 atoms): 4 s on 4 vCPUs (Intel Xeon).", "phonopy, phonon dispersion from given force constants (18 atoms): 2 s on 4 vCPUs (Intel Xeon).", "Together these used 18 vCPU-hours."]}}